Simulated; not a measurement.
{"series": "Local modes of C_O–W_Hf(0) across hosts", "what_changes": "the host", "about": "These values are gathered from the members' own records, and the series may have further members that aren't given here. A pair of members is compared in the methods that have both. The methods disagree on it if two put it in opposite orders, each by more than any stated margin, and it's otherwise too close to tell if one is within that margin. Signs are counted likewise. A percentage is null where the mean size is within the margin. Agreement between methods doesn't show that they're right.", "quantities": [{"quantity": "the harmonic wavenumber of the highest local vibrational mode of the defect's light atoms and their neighbours, in cm⁻¹", "methods_and_checks": ["Plane-wave PAW DFT in VASP, by finite displacements, in cells of 64 to 224 sites. Each method relaxes the defect itself, on one fixed lattice. A mode counts as local only outside the host's phonon bands, so a defect with none may still vibrate faster than one whose mode lies in a gap between them. Another method's value is for the mode that is highest in r²SCAN, though it may not be that method's own highest. It's r²SCAN's value times their ratio, which may be from a smaller cell or fewer k-points. A small v is a vacancy. For modes of heavier atoms, r²SCAN passed a check against 45 measured lines in semiconductors, with none in an oxide. It found no mode for one. Its harmonic values of the rest were 2.0% off on average and 9% at worst, and its changes between defects in one host were 8% off, with the right sign in 269 of the 270 that were over 3%. HSE06 was about 2% off, and PBEsol and RPBE 3 to 4% too low."], "members": [{"member": "Hf₀.₅Zr₀.₅O₂ in hafnia's polar orthorhombic form, with Hf and Zr in alternate (001) planes", "note": "In r²SCAN it lies 37% above the host's phonon bands. The light atom with the largest share is C (93%), which is nearest to W at 1.78 Å and Hf at 2.27 Å.", "r²SCAN": 1078.0, "HSE06": 1103.0, "PBEsol": 1045.0, "RPBE": 1058.0}, {"member": "monoclinic HfO₂", "note": "In r²SCAN it lies 37% above the host's phonon bands. The light atom with the largest share is C (94%), which is nearest to W at 1.77 Å and Hf at 2.20 Å.", "r²SCAN": 1120.0, "HSE06": 1145.0, "PBEsol": 1090.0, "RPBE": 1101.0}], "agreement": {"margin": 10.0, "all methods": {"on_each_member's_sign": {"agree": 2, "disagree": 0}, "on_each_pair's_order": {"agree": 1, "disagree": 0}}, "HSE06 against r²SCAN": {"on_each_member's_sign": {"agree": 2, "disagree": 0}, "on_each_pair's_order": {"agree": 1, "disagree": 0}, "mean_difference": 25.0, "mean_absolute_difference_as_percent_of_the_mean_size": 2.3, "mean_absolute_difference_in_changes_between_members_as_percent_of_their_mean_size": 0.0}, "PBEsol against r²SCAN": {"on_each_member's_sign": {"agree": 2, "disagree": 0}, "on_each_pair's_order": {"agree": 1, "disagree": 0}, "mean_difference": -31.5, "mean_absolute_difference_as_percent_of_the_mean_size": 2.9, "mean_absolute_difference_in_changes_between_members_as_percent_of_their_mean_size": 7.1}, "RPBE against r²SCAN": {"on_each_member's_sign": {"agree": 2, "disagree": 0}, "on_each_pair's_order": {"agree": 1, "disagree": 0}, "mean_difference": -19.5, "mean_absolute_difference_as_percent_of_the_mean_size": 1.8, "mean_absolute_difference_in_changes_between_members_as_percent_of_their_mean_size": 2.4}}}]}